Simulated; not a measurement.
{"reaction": "SiF4 + H → SiF3 + HF", "what": "Abstraction in the gas: H takes F from Si.", "about": "One reaction of two uncharged molecules in the gas. The first is a precursor for atomic layer or chemical vapour deposition, a fragment of one or the product of its earlier exchanges, and the other a co-reactant, etchant, by-product or radical that it may meet. Such reactions run where doses overlap, and are only analogues of those on a surface. The reaction was listed by rule, so the same pair may react faster in another way, and its molecules may never have been made. Each is taken as a monomer, though some, such as BH3 and many of Al's, dimerise. Formulas show which atoms are joined, and no multiple bonds.", "method": {"program": "PySCF 2.15.1, in Gaussian basis sets with density fitting. Elements beyond Kr have scalar-relativistic core potentials, and lighter ones no relativity.", "search": "The learned potential OrbMol-v2 searched each molecule's shapes, conformers and spins. It sought the path from random guesses with the bonds half made, and by drawing the free molecules together, and followed each saddle down on both sides. Isomers of one complex are taken to interconvert freely.", "structures": "The lowest few forms of each molecule and the lowest path's saddles were relaxed in ωB97X-D3(BJ), in def2-TZVP with def2-SVP on C and H. So were that path's intermediates, and the reactants' complex and the deepest one where the potential binds them by over 34 kJ/mol, in one whole spin. That functional also gave the harmonic vibrations (by finite differences), the dipoles, the Mayer bond orders and the Hirshfeld charges, whose free atoms are spherical, spin-restricted Hartree–Fock ones.", "energies": "Single points on those structures in def2-TZVPD, with no counterpoise correction. ωB97M-V is the main method, and each molecule has the spin that is lowest in it. Open shells are unrestricted, and so is a singlet saddle, pair's complex or molecule with a partly filled d shell, where ωB97X-D3(BJ) finds that lower. Those states were tested for stability only in that functional, from which the others start. The d⁰ molecules of Cr, Ru and Os were tested too, unless a doubt says otherwise, but are taken as open shells only where all four functionals prefer that by 8 kJ/mol or more, since exact exchange favours it. Other singlet molecules are restricted and untested. r²SCAN has no exact exchange, and usually puts barriers too low. Spin–orbit coupling is left out, but for the levels of free O, OH and halogen atoms, which are from separate first-order PBE0 runs in our DFT code.", "CCSD(T)": "On restricted Hartree–Fock orbitals with a frozen core, in def2-TZVPP, plus MP2's change on going to def2-QZVPP. It isn't extrapolated to a complete basis. Transition metals' outer s and p shells, and the d shells of Ga to Br and In to I, are correlated in these valence bases with no counterpoise correction, which overbinds their saddles and complexes (by up to 26 kJ/mol, or 39%, in a few tests in MP2).", "thermal_terms": "Ideal gases at 1 bar, of rigid rotors with unscaled harmonic vibrations, each in one conformer. The entropy of modes under about 100 cm⁻¹ is damped by Grimme's formula. All the methods share these terms.", "rates": "Transition-state theory from the free reactants over each saddle, with Eckart's tunnelling. That is in series with their meeting, as hard spheres 5 Å across, and with the products' parting, by detailed balance with such a meeting (or for a single product, with its falling apart at kT/h). They're forward rates, in the limit of high pressure, with any complex in a steady state. An error of 10 kJ/mol changes one eightfold at 300 °C. The shared entropies' error can be tenfold too, and isn't in the spread."}, "known_errors": ["Against measurements on small molecules, ωB97M-V missed three of our five marks. Its reaction enthalpies are off by 7 kJ/mol on average (8%) in 27 cases with no transition metal, which passed, and by 20 (24%) in 14 with one, which missed. Its 16 rates of abstraction are off threefold on average, which passed. Its 12 other rates are off twentyfold, and their changes between like cases by 106%, which missed. The worst are its only two of transition metals: Ti(NMe2)4 with NH3 is ten million times too slow, for no known reason, and Fe(CO)4 with H2, which changes spin, 20,000 times too fast. Its 20 activation energies are off by 7 kJ/mol (42%), which missed. In that order CCSD(T), which lacks that Ti case, is off by 6%, 16%, elevenfold, eightfold and 21%. Four more cases have no calculated rate. Nearly all the rates are of silanes and germanes, and none is of Mo, W, Ru, Rh or Ir, nor of an exchange between centres, a silylation, an addition to an oxo or a transfer of O.", "In 47 random cases with a rate, most of them small, a separate search from other random starts gave one over ten times higher in 1 (2%), by 300,000 times, and over ten times lower in 2.", "DFT refines only the potential's lowest saddle for a stage, unless that fails. "], "molecules": {"SiF4": {"spin": "singlet", "reacting_bonds": ["Si–F 1.57 Å, order 1.20"], "charges_e": ["Si +0.69"], "dipole_D": 0.0, "symmetry_number": 12}, "H": {"spin": "doublet", "dipole_D": 0.0, "symmetry_number": 1}, "SiF3": {"spin": "doublet", "dipole_D": 1.17, "symmetry_number": 3}, "HF": {"spin": "singlet", "reacting_bonds": ["H–F 0.93 Å, order 0.97"], "dipole_D": 1.9, "symmetry_number": 1}}, "reaction_enthalpy_at_298_K_kJ_mol": {"ωB97M-V": 123.1, "PW6B95-D3(BJ)": 113.4, "PBE0-D3(BJ)": 108.4, "r²SCAN-D4": 112.9, "CCSD(T)": 123.1, "range": "14.7 kJ/mol, 13% of their mean size", "signs": "agree"}, "of_which_zero_point_kJ_mol": 13.6, "reaction_entropy_at_298_K_J_mol_K": 58.3, "ωB97M-V_reaction_free_energy_at_1_bar_kJ_mol": {"100 °C": 101.4, "200 °C": 95.8, "300 °C": 90.4, "400 °C": 85.2}, "paths": [{"whole_spin": "doublet", "tries": 216, "path": "The lowest found. A lower one may exist.", "stages": [{"saddle_between": "the reactants' complex and the products' complex, by descents in DFT", "imaginary_mode_cm-1": "814i", "enthalpy_over_the_free_reactants_at_298_K_kJ_mol": {"ωB97M-V": 180.6, "PW6B95-D3(BJ)": 173.0, "PBE0-D3(BJ)": 164.9, "r²SCAN-D4": 155.1, "CCSD(T)": 195.0, "range": "39.9 kJ/mol, 23% of their mean size", "signs": "agree"}, "of_which_zero_point_kJ_mol": 7.8, "entropy_at_298_K_J_mol_K": -73.7, "parting": ["Si–F 2.01 Å, order 0.46"], "forming": ["H–F 1.17 Å, order 0.47"], "other_bonds_between_the_two": ["Si–H 1.71 Å, order 0.53"], "charge_on_the_first_reactants_atoms_e": -0.1, "spin_on_them": 0.79, "structure_Å": "F 0.00 0.00 0.00; Si -1.01 -1.21 -0.09; F -1.15 -1.07 -2.09; F -1.81 -1.21 1.28; F -0.25 -2.58 -0.15; H -2.09 -1.03 -1.40"}]}], "rates": {"°C": [100, 200, 300, 400], "log10_rate_constant_cm3_per_molecule_and_s": {"ωB97M-V": [-35.3, -29.9, -26.3, -23.8], "PW6B95-D3(BJ)": [-34.3, -29.1, -25.7, -23.2], "PBE0-D3(BJ)": [-33.2, -28.2, -24.9, -22.6], "r²SCAN-D4": [-31.8, -27.1, -24.0, -21.8], "CCSD(T)": [-37.4, -31.5, -27.7, -24.9], "range": [5.6, 4.4, 3.7, 3.1]}, "ωB97M-V_log10_chance_per_collision": [-26.7, -21.3, -17.8, -15.3], "ωB97M-V_limited_at_300_°C_by": "a saddle", "ωB97M-V_tunnelling_factor_at_the_highest_saddle": [1.6, 1.3, 1.2, 1.1]}, "run_times": ["search over shapes, conformers and spins, with the learned potential OrbMol-v2, 3 runs (2 to 5 atoms): 10 to 18 s each on 4 vCPUs (AMD EPYC, Intel Xeon).", "ωB97X-D3(BJ) relaxations and vibrations, and single points in four functionals, in PySCF (5 atoms): 58 s on 8 vCPUs (AMD EPYC).", "ωB97X-D3(BJ) relaxations and vibrations, and single points in four functionals, in PySCF, 3 runs (1 to 4 atoms): 3 to 96 s each on 4 vCPUs (AMD EPYC).", "search for a reaction's path, with the learned potential OrbMol-v2, 2 runs (6 atoms): 53 to 213 s each on 16 vCPUs (AMD EPYC, Intel Xeon).", "ωB97X-D3(BJ) saddle search and vibrations, and single points in four functionals, in PySCF (6 atoms): 430 s on 8 vCPUs (Intel Xeon).", "CCSD(T) in a triple-zeta basis, and MP2 in that and a quadruple-zeta one, in PySCF, 3 runs (4 to 6 atoms): 86 to 455 s each on 8 vCPUs (AMD EPYC, Intel Xeon).", "CCSD(T) in a triple-zeta basis, and MP2 in that and a quadruple-zeta one, in PySCF, 2 runs (1 to 2 atoms): 2 to 4 s each on 4 vCPUs (AMD EPYC)."]}